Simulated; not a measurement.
{"material": "R32 Ni₃S₂(10-11) on Pn-3m SiC₂N₄(100)", "family": "metals on semiconductors and insulators", "design": {"substrate": "SiC2N4", "film": "Ni3S2", "fit": 1}, "method": "One abrupt interface between two stoichiometric slabs in vacuum, at 0 K, with the film strained to the substrate. Indices are on the axes of each space group's standard setting. Each crystal was relaxed beforehand in r²SCAN+rVV10 in VASP. The learned potential PET-MAD ranked its faces and endings, and with D3 chose the arrangement, and but for magnetic metals and some other magnets set the film's thinning and inner displacements and each slab's far face, which DFT holds as they are. r²SCAN+rVV10 in our DFT code (PAW, 480 eV, dipole correction) relaxed up to 6 Å on each side of the interface, and the same atoms of each slab alone, for up to three pairs of endings. The values are those of the pair with the highest work of separation less the cost of its two cuts, which is the potential's less what the bare slabs gain in DFT. Band edges are those of the unstrained bulk crystals in HSE06, plus any spin–orbit shift from r²SCAN in VASP, lined up by the atoms' potentials in each slab's middle, and followed to the interface along any field there.", "check_against_measurements": {"summary": "The barriers were compared with published measurements on 249 pairs, whatever face was measured and with a pair's two barriers related by its measured gap, and were 0.45 eV off for electrons and 0.53 for holes (root mean square), with the largest misses on wide gaps. Their differences between two substrates under one metal beat predicting none, though for electrons only narrowly without the gaps of over 5 eV, but those between two metals on one substrate didn't: they were 0.44 eV off against 0.38, though 70% of those measured at 0.2 eV or more had the right sign. The works were compared with those of 62 pairs, mostly from liquid drops on ceramics or glass and then raised by 28% (the median by which the solid metals' calculated surface energies exceed their liquids' measured surface tensions), and were 0.76 J/m² too high on average, most of all on nitrides, SiC and diamond, and their differences were worse than predicting none (1.04 against 0.54 J/m²). The dipole is unchecked. Where two metals' barriers were calculated to differ by 0.65 eV or more, the measured difference was typically a third of that, so a ranking of metals is the calculation's, and may not hold in real contacts. The 25 electron barriers that were calculated at 0.6 eV or less, with 1.5 eV or more for holes, were 0.5 eV too low on average. About a fifth of the library was added after this comparison: most of its magnets, ordered alloys and semimetals, every crystal of over 24 atoms, and those with Pr, Nd or a noble gas. Eleven electron barriers with those metals, seven of them Cr's, were then 0.77 eV off, or 0.43 without Cr on BN, which was 2.2 eV too low. Three more were stopped unfinished.", "properties": {"electron barrier": {"bar": "missed, with an error in a change of substrate of 0.63 eV, against a bar of 0.40 and 1.31 for predicting no change", "least_change_taken_as_resolved": "0.65 eV"}, "hole barrier": {"bar": "missed, with an error in a change of substrate of 0.80 eV, against a bar of 0.40 and 1.71 for predicting no change", "least_change_taken_as_resolved": "0.8 eV"}}, "failed": {"a barrier's change between two metals on one substrate": "an error of 0.44 eV, against a bar of 0.40 and 0.38 for predicting no change", "work of separation": "an error in a change of 1.04 J/m², against a bar of 0.45 and 0.54 for predicting no change"}}, "known_limit": "Against measurements of liquid metals on crystals with a gap, this method's works of separation did worse than predicting no change. They are those of ideal, clean faces, and can be many times the measured ones, above all on diamond, SiC and nitrides.", "warnings": ["Nothing tests how far the two crystals would react in time, or whether this interface could be grown. Other faces, endings or oxygen contents can give very different values."], "caution": "Some of these results are doubtful; see the notes after them.", "substrate": {"formula": "SiC2N4", "space_group": "Pn-3m", "lattice_lengths_A": [6.639, 6.639, 6.639], "face": "(100)", "cells_in_the_ending": 1, "outer_planes_before_relaxing": "N, C at 0.7 Å, N at 1.4 Å, Si at 2.4 Å (the cut goes through a plane of N₂, and leaves it partly filled, with N)", "on_the_relaxed_bare_face": "each element's outermost atom lies at a depth of 0.0 Å for N, 0.0 Å for C and 0.8 Å for Si", "hse06_gap_eV": 5.56, "r2scan_rvv10_gap_without_spin_orbit_coupling_eV": 4.79, "spin_orbit_coupling_included": false, "bare_ionisation_energy_eV": 7.44, "bare_electron_affinity_eV": 1.87}, "film": {"formula": "Ni3S2", "space_group": "R32", "lattice_lengths_A": [5.659, 5.659, 7.032], "face": "(10-11)", "cells_in_the_ending": 1, "outer_planes_before_relaxing": "NiS, Ni at 1.0 Å, NiS at 2.0 Å", "on_the_relaxed_bare_face": "each element's outermost atom lies at a depth of 0.0 Å for S and 0.1 Å for Ni", "note": "The lattice lengths are the unstrained crystal's, and the bare levels the strained film's.", "bare_work_function_eV": 4.69}, "fit": "5 cells of Ni₃S₂(10-11) on 2 of SiC₂N₄(100), with [11-2-3] along [011], in 88.2 Å² and 159 atoms; the film is strained by +4.9% and +3.9% in the plane and −4.2% along its normal", "values": {"electron_barrier_eV": 3.7, "hole_barrier_eV": 1.86, "work_of_separation_J_per_m2": 0.14, "shortest_distance_across_A": 1.88, "interface_dipole_eV": -0.88}, "standard_errors": {"electron_barrier_eV": 0.06, "hole_barrier_eV": 0.06, "interface_dipole_eV": 0.06}, "definitions": {"electron_barrier_eV": "The substrate's conduction edge less the Fermi level.", "hole_barrier_eV": "The Fermi level less the substrate's valence edge.", "work_of_separation_J_per_m2": "The energy to part the interface into two relaxed slabs, with the film still strained.", "shortest_distance_across_A": "The shortest distance between an atom of the substrate and one of the film.", "interface_dipole_eV": "How far joining raises the film's levels against the substrate's, from where a common vacuum level puts them.", "standard_errors": "Rough allowances for tied endings, a field in a slab, charge in r²SCAN's bands or a semimetal's gap on the k-mesh. They aren't statistical, and leave out the method's own error."}, "search": ["the learned potential PET-MAD, with D3's dispersion, relaxed 32 placings, and has a work of separation of 0.18 J/m² for this one", "SiC₂N₄ ends, before relaxing and in one cell of its face, in N, C at 0.7 Å, N at 1.4 Å, Si at 2.4 Å (the cut goes through a plane of N₂, and leaves it partly filled, with N)", "Ni₃S₂ ends, before relaxing and in one cell of its face, in NiS, Ni at 1.0 Å, NiS at 2.0 Å", "Ni₃S₂ is chiral, and the search may have laid it in either hand"], "other_endings": [], "bonding": "shortest distance across 1.88 Å (Ni–N, the film's atom first); contacts within 1.17 times their covalent radii and 0.7 Å of both atoms' shortest: Ni–N 3.4 per nm² at 1.88–2.03 Å, Ni–Si 2.3 per nm² at 2.28–2.31 Å", "structure": {"cell_A": [[6.639, 6.639, 0.0], [-6.639, 6.639, 0.0], [0.0, 0.0, 43.2]], "symbols": "N C N Si N N C C N N Si N N C C N N Si N N C C N N Si N N C C N N Si N N C C N N Si N C N N C N Si N N C C N N Si N N C C N N Si N N C C N N Si N N C C N N Si N N C C N N Si N C N Ni S Ni S Ni Ni S Ni S Ni Ni S Ni S Ni Ni S Ni S Ni Ni S Ni S Ni Ni S Ni S Ni Ni S Ni S Ni Ni S Ni S Ni Ni S Ni S Ni Ni S Ni S Ni Ni S Ni S Ni Ni S Ni S Ni Ni S Ni S Ni Ni S Ni S Ni Ni S Ni S Ni", "substrate_atoms": 84, "positions_from_the_learned_potential_A": [[-0.39, 6.99, 6.76], [-0.68, 7.79, 7.58], [-0.92, 8.73, 8.44], [-2.16, 9.02, 9.4], [-3.49, 8.05, 9.63], [-2.28, 10.46, 10.25], [-4.54, 7.9, 10.22], [-1.53, 11.42, 10.4], [1.06, 1.09, 10.77], [5.75, 5.76, 10.58], [-6.58, 6.68, 11.65], [-0.97, 7.61, 12.58], [0.97, 5.67, 12.58], [-1.66, 8.3, 13.28], [1.66, 4.98, 13.28], [-2.35, 8.99, 13.97], [2.35, 4.29, 13.97], [3.32, 3.32, 14.94], [2.35, 2.35, 15.9], [4.29, 4.29, 15.9], [1.66, 1.66, 16.6], [4.98, 4.98, 16.6], [0.97, 0.97, 17.29], [5.67, 5.67, 17.29], [0.0, 0.0, 18.26], [-0.97, 7.61, 19.22], [0.97, 5.67, 19.22], [-1.66, 8.3, 19.92], [1.66, 4.98, 19.92], [-2.35, 8.99, 20.61], [2.35, 4.29, 20.61], [-3.51, 9.77, 21.54], [-4.62, 8.62, 22.15], [-2.76, 10.52, 22.87], [-5.08, 7.75, 22.84], [-1.81, 11.05, 23.36], [-5.59, 6.85, 23.47], [-0.87, 11.62, 23.88], [0.56, 12.24, 24.43], [1.11, 4.93, 24.32], [1.24, 3.8, 24.78], [1.39, 2.68, 25.2], [6.25, 6.99, 6.76], [-0.68, 1.15, 7.58], [-0.92, 2.09, 8.44], [-2.16, 2.38, 9.4], [3.15, 8.05, 9.63], [-2.28, 3.82, 10.25], [2.1, 7.9, 10.22], [-1.53, 4.78, 10.4], [1.06, 7.73, 10.77], [-0.89, 5.76, 10.58], [0.05, 6.68, 11.65], [5.67, 7.61, 12.58], [-5.67, 5.67, 12.58], [-1.66, 1.66, 13.28], [-4.98, 4.98, 13.28], [-2.35, 2.35, 13.97], [-4.29, 4.29, 13.97], [-3.32, 3.32, 14.94], [2.35, 8.99, 15.9], [-2.35, 4.29, 15.9], [1.66, 8.3, 16.6], [-1.66, 4.98, 16.6], [0.97, 7.61, 17.29], [-0.97, 5.67, 17.29], [0.0, 6.64, 18.26], [5.67, 7.61, 19.22], [-5.67, 5.67, 19.22], [-1.66, 1.66, 19.92], [-4.98, 4.98, 19.92], [-2.35, 2.35, 20.61], [-4.29, 4.29, 20.61], [-3.16, 3.48, 21.53], [2.66, 9.29, 22.73], [-2.14, 4.63, 22.21], [2.02, 8.39, 23.2], [-1.61, 5.47, 22.87], [1.39, 7.51, 23.72], [-1.11, 6.4, 23.5], [0.33, 6.44, 24.45], [1.67, 11.02, 24.79], [-3.75, 4.15, 25.01], [-2.64, 3.82, 25.24], [0.78, 7.79, 36.31], [2.48, 6.38, 36.44], [1.77, 4.34, 35.51], [-0.27, 5.04, 34.56], [3.33, 5.98, 34.44], [0.8, 8.03, 32.61], [2.4, 6.41, 32.53], [1.78, 4.39, 31.63], [-0.22, 5.11, 30.74], [3.46, 6.04, 30.63], [0.86, 8.08, 28.76], [2.49, 6.47, 28.73], [1.86, 4.47, 27.86], [-0.19, 5.04, 27.0], [-0.15, 7.15, 26.63], [-0.55, 3.81, 36.31], [1.16, 2.4, 36.44], [-6.19, 7.0, 35.51], [5.04, 7.7, 34.56], [-4.64, 8.64, 34.44], [-0.53, 4.05, 32.61], [1.07, 2.43, 32.53], [-6.18, 7.05, 31.63], [5.11, 7.77, 30.74], [-4.5, 8.69, 30.64], [-0.46, 4.04, 28.86], [1.22, 2.46, 28.7], [-6.09, 7.18, 27.68], [5.09, 7.74, 26.87], [-1.73, 3.43, 26.84], [4.77, 6.46, 36.31], [-0.17, 11.7, 36.44], [-0.88, 9.65, 35.51], [-2.92, 10.35, 34.56], [0.68, 11.29, 34.44], [4.78, 6.71, 32.61], [-0.26, 11.72, 32.53], [-0.87, 9.7, 31.63], [-2.85, 10.41, 30.71], [0.79, 11.35, 30.61], [4.97, 6.77, 28.82], [-0.04, 11.77, 28.57], [-0.75, 9.78, 27.62], [3.85, 3.85, 26.9], [3.63, 6.02, 26.95], [-3.2, 9.12, 36.31], [-1.5, 7.71, 36.44], [-2.21, 5.67, 35.51], [-4.25, 6.37, 34.56], [-0.65, 7.31, 34.44], [-3.19, 9.36, 32.61], [-1.59, 7.74, 32.53], [-2.2, 5.72, 31.63], [-4.21, 6.42, 30.71], [-0.55, 7.37, 30.63], [-3.05, 9.42, 28.77], [-1.4, 7.79, 28.63], [-2.1, 5.81, 27.8], [-4.09, 6.61, 26.92], [-4.36, 8.87, 26.78], [-4.53, 5.13, 36.31], [-2.83, 3.73, 36.44], [3.1, 8.32, 35.51], [1.06, 9.02, 34.56], [-1.98, 3.32, 34.44], [-4.51, 5.38, 32.61], [-2.91, 3.76, 32.53], [3.11, 8.37, 31.63], [1.09, 9.09, 30.72], [-1.9, 3.36, 30.66], [-4.41, 5.45, 28.74], [-2.82, 3.79, 28.7], [3.19, 8.38, 27.79], [1.12, 8.92, 26.8], [0.98, 11.6, 26.59]], "relaxed_positions_A": [[-0.39, 6.99, 6.76], [-0.68, 7.79, 7.58], [-0.92, 8.73, 8.44], [-2.16, 9.02, 9.4], [-3.49, 8.05, 9.63], [-2.28, 10.46, 10.25], [-4.54, 7.9, 10.22], [-1.53, 11.42, 10.4], [1.06, 1.09, 10.77], [5.75, 5.76, 10.58], [-6.58, 6.68, 11.65], [-0.97, 7.61, 12.58], [0.97, 5.67, 12.58], [-1.66, 8.3, 13.28], [1.66, 4.98, 13.28], [-2.35, 8.99, 13.97], [2.35, 4.29, 13.97], [3.32, 3.32, 14.94], [2.35, 2.35, 15.9], [4.29, 4.29, 15.9], [1.66, 1.66, 16.6], [4.98, 4.98, 16.6], [0.97, 0.97, 17.29], [5.67, 5.67, 17.29], [0.0, 0.0, 18.26], [-0.97, 7.61, 19.22], [0.97, 5.67, 19.22], [-1.66, 8.3, 19.92], [1.66, 4.98, 19.92], [-2.35, 8.99, 20.61], [2.35, 4.29, 20.61], [-3.49, 9.78, 21.56], [-4.6, 8.67, 22.19], [-2.68, 10.54, 22.83], [-5.06, 7.84, 22.93], [-1.82, 11.19, 23.36], [-5.57, 6.98, 23.61], [-1.01, 11.89, 23.92], [0.49, 12.34, 24.5], [1.32, 5.24, 24.28], [1.39, 4.09, 24.74], [1.49, 2.96, 25.14], [6.25, 6.99, 6.76], [-0.68, 1.15, 7.58], [-0.92, 2.09, 8.44], [-2.16, 2.38, 9.4], [3.15, 8.05, 9.63], [-2.28, 3.82, 10.25], [2.1, 7.9, 10.22], [-1.53, 4.78, 10.4], [1.06, 7.73, 10.77], [-0.89, 5.76, 10.58], [0.05, 6.68, 11.65], [5.67, 7.61, 12.58], [-5.67, 5.67, 12.58], [-1.66, 1.66, 13.28], [-4.98, 4.98, 13.28], [-2.35, 2.35, 13.97], [-4.29, 4.29, 13.97], [-3.32, 3.32, 14.94], [2.35, 8.99, 15.9], [-2.35, 4.29, 15.9], [1.66, 8.3, 16.6], [-1.66, 4.98, 16.6], [0.97, 7.61, 17.29], [-0.97, 5.67, 17.29], [0.0, 6.64, 18.26], [5.67, 7.61, 19.22], [-5.67, 5.67, 19.22], [-1.66, 1.66, 19.92], [-4.98, 4.98, 19.92], [-2.35, 2.35, 20.61], [-4.29, 4.29, 20.61], [-3.18, 3.45, 21.56], [2.65, 9.18, 22.71], [-2.13, 4.56, 22.23], [1.77, 8.5, 23.15], [-1.69, 5.38, 23.0], [0.86, 7.86, 23.61], [-1.27, 6.24, 23.74], [0.24, 6.55, 24.5], [1.57, 11.06, 24.72], [-3.86, 4.15, 24.98], [-2.77, 3.8, 25.26], [0.79, 7.81, 36.31], [2.5, 6.4, 36.43], [1.79, 4.36, 35.51], [-0.26, 5.06, 34.55], [3.34, 6.0, 34.43], [0.81, 8.05, 32.61], [2.41, 6.43, 32.52], [1.79, 4.41, 31.62], [-0.21, 5.12, 30.72], [3.47, 6.04, 30.63], [0.88, 8.09, 28.79], [2.49, 6.49, 28.72], [1.82, 4.52, 27.83], [-0.22, 5.05, 26.94], [-0.2, 7.18, 26.68], [-0.53, 3.82, 36.31], [1.17, 2.42, 36.43], [-6.18, 7.01, 35.51], [5.05, 7.71, 34.55], [-4.62, 8.65, 34.43], [-0.52, 4.07, 32.61], [1.08, 2.44, 32.52], [-6.17, 7.06, 31.62], [5.12, 7.77, 30.71], [-4.52, 8.69, 30.62], [-0.48, 4.07, 28.82], [1.2, 2.48, 28.66], [-6.12, 7.17, 27.58], [5.07, 7.73, 26.81], [-1.77, 3.43, 26.81], [4.78, 6.48, 36.31], [-0.16, 11.71, 36.43], [-0.87, 9.67, 35.51], [-2.91, 10.37, 34.55], [0.69, 11.31, 34.43], [4.79, 6.72, 32.61], [-0.25, 11.74, 32.52], [-0.86, 9.72, 31.62], [-2.85, 10.43, 30.7], [0.8, 11.36, 30.6], [4.97, 6.76, 28.79], [-0.04, 11.79, 28.54], [-0.76, 9.77, 27.64], [3.87, 3.86, 26.87], [3.6, 6.02, 26.92], [-3.19, 9.13, 36.31], [-1.49, 7.73, 36.43], [-2.2, 5.69, 35.51], [-4.24, 6.38, 34.55], [-0.64, 7.32, 34.43], [-3.17, 9.38, 32.61], [-1.57, 7.76, 32.52], [-2.19, 5.73, 31.62], [-4.2, 6.44, 30.7], [-0.55, 7.36, 30.63], [-3.08, 9.45, 28.76], [-1.42, 7.81, 28.63], [-2.12, 5.84, 27.77], [-4.08, 6.65, 26.89], [-4.39, 8.91, 26.72], [-4.52, 5.15, 36.31], [-2.81, 3.75, 36.43], [3.11, 8.34, 35.51], [1.07, 9.04, 34.55], [-1.97, 3.34, 34.43], [-4.5, 5.39, 32.61], [-2.9, 3.77, 32.52], [3.12, 8.39, 31.62], [1.12, 9.11, 30.72], [-1.89, 3.37, 30.64], [-4.4, 5.48, 28.72], [-2.82, 3.8, 28.68], [3.16, 8.39, 27.74], [1.09, 8.93, 26.8], [0.94, 11.54, 26.59]], "largest_force_eV_per_A": 0.062}, "notes_on_the_results": {"warnings": ["The slab of SiC₂N₄ carries a field, by which its levels are put 0.41 eV higher at the interface than in its middle. The values are less sure for that.", "SiC₂N₄'s bare levels, and so the dipole, are those of its partly filled plane, and may be far from a real surface's. So may the line-up, where the crystals hardly bond.", "The joined cell has rearranged, moving an atom of N in SiC₂N₄ by 2.6 Å, and another search could end elsewhere.", "Alone, the slab of SiC₂N₄ has rearranged, moving an atom of N by 3.5 Å. Its bare levels are that slab's, and the work is measured against it."]}, "run_times": ["structure search with the learned potential PET-MAD and D3 (159 atoms): 634 s on 16 vCPUs (AMD EPYC).", "r²SCAN+rVV10 potentials and edges of a bulk crystal in our DFT code (14 atoms): 5 s on 16 vCPUs (AMD EPYC).", "HSE06 band edges of a bulk crystal in our DFT code (14 atoms): 7 s on 16 vCPUs (AMD EPYC).", "r²SCAN+rVV10 relaxation of a slab in our DFT code, 3 runs (75 to 159 atoms): 83 to 1,684 s each on 16 vCPUs (Intel Xeon).", "r²SCAN+rVV10 single point of a slab in our DFT code, 3 runs (75 to 159 atoms): 63 to 500 s each on 16 vCPUs (Intel Xeon)."]}